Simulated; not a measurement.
{"kind": "a ferroelectric domain wall", "material": "ZrO₂", "phase": "the polar orthorhombic phase (Pca2₁), with its long axis a, its polar and spacer layers of oxygen stacked along b, and its polar axis c. Its non-polar parent is taken as the cubic fluorite", "condition": "a bulk crystal strained across its polar axis, by +3% along a and 0% along b, with c relaxed, as in a film", "wall": "180° wall on (100), with the tetragonal pattern kept and the polar layers shifted by half a cell", "domains": "B is A under the operation (a,−b,−c) about a cation's site of the cubic fluorite. The tetragonal pattern is the oxygen columns' alternating shift along a.", "route": "As the wall moves, each oxygen stays within its own tetrahedron of cations.", "method": "Plane-wave PAW DFT at 0 K, with no applied field and no zero-point energy, in the DFT code, whose builds are named with the runs below. The main method is r²SCAN+rVV10, on whose forces the structures were relaxed. The periodic cell has 120 sites and two walls, and is 54 Å long. The learned potential PET-MAD proposed some starts and steps.", "no_result": "On relaxing in r²SCAN+rVV10, the domains didn't keep their structure. The wall or the domains' own phase may be unstable, or the wall too thick for this cell.", "run_times": ["r²SCAN+rVV10 relaxation of the unit cell, with starts or steps proposed by the learned potential PET-MAD, and its Berry phases, 2 runs (12 atoms): 42 to 87 s each on 8 vCPUs (AMD EPYC).", "r²SCAN+rVV10 relaxations and elastic bands of a clean wall in the DFT code, with starts or steps proposed by the learned potential PET-MAD and a rough term for long-range fields (120 atoms): 601 s on 16 vCPUs (AMD EPYC).", "r²SCAN relaxation of the unit cell, with starts or steps proposed by the learned potential PET-MAD, and its Berry phases, 2 runs (12 atoms): 49 to 123 s each on 8 vCPUs (AMD EPYC, Intel Xeon).", "r²SCAN relaxations and elastic bands of a clean wall in the DFT code, with starts or steps proposed by the learned potential PET-MAD and a rough term for long-range fields (120 atoms): 617 s on 16 vCPUs (Intel Xeon).", "PBEsol relaxation of the unit cell, with starts or steps proposed by the learned potential PET-MAD, and its Berry phases, 2 runs (12 atoms): 51 to 99 s each on 8 vCPUs (AMD EPYC, AMD EPYC 9755).", "PBEsol relaxations and elastic bands of a clean wall in the DFT code, with starts or steps proposed by the learned potential PET-MAD and a rough term for long-range fields (120 atoms): 485 s on 16 vCPUs (Intel Xeon)."]}